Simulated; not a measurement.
{"material": "I4₁/a NbO₂(101) on P-3m1 ZrSe₂(0001)", "family": "junctions of semiconductors and insulators", "design": {"substrate": "ZrSe2", "film": "NbO2", "fit": 1}, "method": "One abrupt interface between two stoichiometric slabs in vacuum, at 0 K, with the film strained to the substrate. Indices are on the axes of each space group's standard setting. Each crystal was relaxed beforehand in r²SCAN+rVV10 in VASP. The learned potential PET-MAD ranked its faces and endings, and with D3 chose the arrangement, and but for magnetic metals and some other magnets set the film's thinning and inner displacements and each slab's far face, which DFT holds as they are. r²SCAN+rVV10 in our DFT code (PAW, 480 eV, dipole correction) relaxed up to 6 Å on each side of the interface, and the same atoms of each slab alone, for up to three pairs of endings. The values are those of the pair with the highest work of separation less the cost of its two cuts, which is the potential's less what the bare slabs gain in DFT. Band edges are those of the unstrained bulk crystals in HSE06, plus any spin–orbit shift from r²SCAN in VASP, lined up by the atoms' potentials in each slab's middle, and followed to the interface along any field there.", "check_against_measurements": {"summary": "The valence offsets were compared with published measurements on 103 pairs, whatever face was measured, and the conduction offsets on 40, many of them derived from measured gaps. They were 0.91 and 0.93 eV off (root mean square). Half of the valence offsets were within 0.38 eV, but 19 missed by over 1 eV, and the worst by 3.9 eV. Sorted afterwards, those with a face that is said to be made neutral by a partly filled plane, or with a warning of a field, did no better than predicting no change, and those with a gap of over 6 eV were about 1.2 eV off. The work and the dipole are unchecked. About a fifth of the library was added after this comparison: most of its magnets, ordered alloys and semimetals, every crystal of over 24 atoms, and those with Pr, Nd or a noble gas.", "properties": {"valence offset": {"bar": "missed, with a mean error in a change of 0.92 eV, against a bar of 0.35 and 1.76 for predicting no change", "least_change_taken_as_resolved": "0.95 eV"}, "conduction offset": {"bar": "missed, with a mean error in a change of 0.70 eV, against a bar of 0.35 and 1.42 for predicting no change", "least_change_taken_as_resolved": "0.95 eV"}}}, "known_limit": "Our DFT code often warns that a k-mesh, which is shifted off Γ, lacks the crystal's symmetry. For 107 bulk crystals with that warning, the HSE06 gaps were within 0.1 eV of VASP's. Its effect on the slabs is untested.", "warnings": ["Only those faces of NbO₂ that have small cells were tried, so it may have one of lower energy.", "Nothing tests how far the two crystals would react in time, or whether this interface could be grown. Other faces, endings or oxygen contents can give very different values."], "caution": "Some of these results are doubtful; see the notes after them.", "substrate": {"formula": "ZrSe2", "space_group": "P-3m1", "lattice_lengths_A": [3.796, 3.796, 6.192], "face": "(0001)", "cells_in_the_ending": 1, "outer_planes_before_relaxing": "Se, Zr at 1.6 Å", "on_the_relaxed_bare_face": "each element's outermost atom lies at a depth of 0.0 Å for Se and 1.6 Å for Zr", "hse06_gap_eV": 0.85, "r2scan_rvv10_gap_without_spin_orbit_coupling_eV": 0.6, "spin_orbit_coupling_included": true, "bare_ionisation_energy_eV": 5.94, "bare_electron_affinity_eV": 5.1}, "film": {"formula": "NbO2", "space_group": "I4_1/a", "lattice_lengths_A": [13.685, 13.685, 5.986], "face": "(101)", "cells_in_the_ending": 1, "outer_planes_before_relaxing": "O₂, Nb₂O₄ at 0.8 Å, Nb₂ at 1.0 Å, O₄ at 1.5 Å (the cut goes through a plane of O₃, and leaves it partly filled, with O₂)", "on_the_relaxed_bare_face": "each element's outermost atom lies at a depth of 0.0 Å for O and 1.0 Å for Nb", "note": "The lattice lengths are the unstrained crystal's, and the bare levels the strained film's.", "hse06_gap_eV": 1.52, "r2scan_rvv10_gap_without_spin_orbit_coupling_eV": 0.72, "spin_orbit_coupling_included": true, "bare_ionisation_energy_eV": 4.98, "bare_electron_affinity_eV": 3.47}, "fit": "1 cell of NbO₂(101) on 8 of ZrSe₂(0001), with [11-1] along [5-4-10], in 99.8 Å² and 336 atoms; the film is strained by +1.7% and −3.9% in the plane and +1.6% along its normal", "values": {"valence_offset_eV": -0.59, "conduction_offset_eV": 0.08, "work_of_separation_J_per_m2": 0.67, "shortest_distance_across_A": 2.62, "interface_dipole_eV": -1.55, "alignment": "between types I and II, as the two conduction edges are nearly level"}, "standard_errors": {}, "definitions": {"valence_offset_eV": "The film's valence edge less the substrate's.", "conduction_offset_eV": "The film's conduction edge less the substrate's.", "work_of_separation_J_per_m2": "The energy to part the interface into two relaxed slabs, with the film still strained.", "shortest_distance_across_A": "The shortest distance between an atom of the substrate and one of the film.", "interface_dipole_eV": "How far joining raises the film's levels against the substrate's, from where a common vacuum level puts them."}, "search": ["the learned potential PET-MAD, with D3's dispersion, relaxed 32 placings, and has a work of separation of 0.79 J/m² for this one", "ZrSe₂ ends, before relaxing and in one cell of its face, in Se, Zr at 1.6 Å", "NbO₂ ends, before relaxing and in one cell of its face, in O₂, Nb₂O₄ at 0.8 Å, Nb₂ at 1.0 Å, O₄ at 1.5 Å (the cut goes through a plane of O₃, and leaves it partly filled, with O₂)"], "other_endings": [], "bonding": "shortest distance across 2.62 Å (Nb–Se, the film's atom first); contacts within 1.17 times their covalent radii and 0.7 Å of both atoms' shortest: Nb–Se 4.0 per nm² at 2.62–2.82 Å", "structure": {"cell_A": [[-1.898, 9.862, 0.0], [-9.49, -3.287, 0.0], [0.0, 0.0, 64.8]], "symbols": "Se Zr Se Se Zr Se Se Zr Se Se Zr Se Se Zr Se Se Zr Se Se Zr Se Se Zr Se Se Zr Se Se Zr Se Se Zr Se Se Zr Se Se Zr Se Se Zr Se Se Zr Se Se Zr Se Se Zr Se Se Zr Se Se Zr Se Se Zr Se Se Zr Se Se Zr Se Se Zr Se Se Zr Se Se Zr Se Se Zr Se Se Zr Se Se Zr Se Se Zr Se Se Zr Se Se Zr Se Se Zr Se O O Nb O O O O Nb Nb Nb O O O O Nb O O O O Nb Nb Nb O O O O Nb Nb Nb O O O O Nb O O O O Nb Nb Nb O O O O Nb O O O O Nb O O O O Nb Nb Nb O O O O Nb O O O O Nb Nb Nb O O O O Nb Nb Nb O O O O Nb O O O O Nb Nb Nb O O O O Nb O O O O Nb O O O O Nb Nb Nb O O O O Nb O O O O Nb Nb Nb O O O O Nb Nb Nb O O O O Nb O O O O Nb Nb Nb O O O O Nb O O O O Nb O O O O Nb Nb Nb O O O O Nb O O O O Nb Nb Nb O O O O Nb Nb Nb O O O O Nb O O O O Nb Nb Nb O O O O Nb O O O O Nb O O O O Nb Nb Nb O O O O Nb O O O O Nb Nb Nb O O O O Nb Nb Nb O O O O Nb O O O O Nb Nb Nb O O O O Nb O O", "substrate_atoms": 96, "positions_from_the_learned_potential_A": [[-5.69, 1.1, 6.71], [-7.6, -0.01, 8.28], [-7.59, 2.19, 9.83], [-5.69, 1.1, 12.85], [-7.59, -0.0, 14.42], [-7.59, 2.19, 15.99], [-5.69, 1.1, 19.04], [-7.59, -0.0, 20.61], [-7.59, 2.19, 22.18], [-5.73, 1.04, 25.15], [-7.57, -0.0, 26.79], [-7.55, 2.27, 28.28], [-7.59, 4.38, 6.71], [-9.49, 3.28, 8.28], [-9.49, 5.48, 9.83], [-7.59, 4.38, 12.85], [-9.49, 3.29, 14.42], [-9.49, 5.48, 15.99], [-7.59, 4.38, 19.04], [-9.49, 3.29, 20.61], [-9.49, 5.48, 22.18], [-7.61, 4.39, 25.19], [-9.52, 3.3, 26.74], [-9.5, 5.49, 28.3], [-1.9, 1.1, 6.71], [-3.8, -0.01, 8.28], [-3.8, 2.19, 9.83], [-1.9, 1.1, 12.85], [-3.8, -0.0, 14.42], [-3.8, 2.19, 15.99], [-1.9, 1.1, 19.04], [-3.8, -0.0, 20.61], [-3.8, 2.19, 22.18], [-1.91, 1.11, 25.2], [-3.83, 0.0, 26.74], [-3.82, 2.2, 28.3], [-3.79, 4.38, 6.71], [-5.7, 3.28, 8.28], [-5.7, 5.48, 9.83], [-3.8, 4.38, 12.85], [-5.69, 3.29, 14.42], [-5.69, 5.48, 15.99], [-3.8, 4.38, 19.04], [-5.69, 3.29, 20.61], [-5.69, 5.48, 22.18], [-3.78, 4.42, 25.17], [-5.67, 3.22, 26.63], [-5.71, 5.37, 28.29], [-5.69, 7.67, 6.71], [-7.6, 6.57, 8.28], [-5.7, -1.09, 9.83], [-5.69, 7.67, 12.85], [-7.59, 6.57, 14.42], [-5.69, -1.1, 15.99], [-5.69, 7.67, 19.04], [-7.59, 6.57, 20.61], [-5.69, -1.1, 22.18], [-5.68, 7.65, 25.23], [-7.66, 6.61, 26.72], [-5.7, -1.11, 28.37], [-7.59, -2.19, 6.71], [-1.9, 9.85, 8.28], [-9.49, -1.09, 9.83], [-7.59, -2.19, 12.85], [0.0, 0.0, 14.42], [-9.49, -1.1, 15.99], [-7.59, -2.19, 19.04], [0.0, 0.0, 20.61], [-9.49, -1.1, 22.18], [-7.59, -2.15, 25.17], [-11.37, 6.55, 26.66], [-9.5, -1.2, 28.35], [-9.49, 1.1, 6.71], [-1.9, 3.28, 8.28], [-1.9, 5.48, 9.83], [-9.49, 1.1, 12.85], [-1.9, 3.29, 14.42], [-1.9, 5.48, 15.99], [-9.49, 1.1, 19.04], [-1.9, 3.29, 20.61], [-1.9, 5.48, 22.18], [-9.48, 1.07, 25.24], [-1.94, 3.31, 26.76], [-1.92, 5.48, 28.37], [-1.9, 7.67, 6.71], [-3.8, 6.57, 8.28], [-3.8, 8.77, 9.83], [-1.9, 7.67, 12.85], [-3.8, 6.57, 14.42], [-3.8, 8.77, 15.99], [-1.9, 7.67, 19.04], [-3.8, 6.57, 20.61], [-3.8, 8.77, 22.18], [-1.92, 7.64, 25.15], [-3.74, 6.59, 26.75], [-3.77, 8.83, 28.28], [-3.67, 2.61, 58.08], [-9.38, 5.91, 58.09], [-8.65, 7.32, 57.15], [-3.27, -0.09, 57.46], [-2.75, 8.4, 57.46], [-8.98, 3.21, 57.49], [-6.54, 1.8, 57.45], [-2.96, 4.03, 57.14], [-10.52, 4.33, 57.12], [-4.81, 1.02, 57.11], [-9.04, 0.49, 56.52], [-5.23, 7.05, 56.54], [-2.04, 5.82, 56.86], [-5.83, -0.76, 56.85], [-4.25, 8.61, 56.27], [-2.12, 2.92, 55.83], [-4.61, 4.41, 56.31], [-7.8, 6.23, 55.82], [-8.4, -2.14, 56.29], [-8.05, 2.06, 56.32], [-6.07, 5.37, 55.62], [-9.88, -1.18, 55.59], [-10.26, 4.95, 55.27], [-4.56, 1.65, 55.27], [-7.17, 3.62, 55.2], [-1.46, 0.34, 55.18], [-1.75, 6.48, 54.81], [-5.44, -0.15, 54.78], [-3.7, 3.42, 54.61], [-3.39, 7.46, 54.6], [-3.77, -1.05, 54.57], [-7.19, 0.9, 54.59], [-9.48, 2.24, 54.54], [-9.39, 6.71, 54.63], [-5.72, 6.11, 53.85], [-9.53, -0.47, 53.81], [-6.57, -1.7, 53.75], [-2.68, 4.83, 53.76], [-6.64, 4.35, 53.34], [-1.1, 1.13, 53.32], [-8.49, 1.23, 53.2], [-5.06, 3.29, 53.07], [-2.81, 2.06, 53.22], [-10.82, 6.61, 53.07], [-8.47, 5.35, 53.22], [-4.74, 7.74, 52.99], [-5.22, 0.45, 52.72], [-1.37, 6.99, 52.7], [-1.96, -0.58, 52.33], [-7.66, 2.71, 52.34], [-9.98, 5.25, 52.02], [-6.39, 7.87, 51.93], [-3.87, 6.36, 51.86], [-10.03, 1.15, 51.84], [-7.83, -0.14, 51.81], [-4.34, 1.87, 51.78], [-2.27, 5.23, 51.64], [-6.27, -1.23, 51.63], [-0.7, 1.65, 51.2], [-6.39, 4.95, 51.23], [-3.33, 3.63, 51.06], [-9.04, 6.91, 51.03], [-5.5, 6.53, 50.6], [-3.22, 0.88, 50.5], [-5.76, 2.37, 50.52], [-9.1, 4.25, 50.44], [-1.82, 8.81, 50.45], [-9.35, -0.16, 50.3], [-7.46, 3.28, 50.2], [-1.57, -0.13, 50.19], [-1.9, 6.11, 49.84], [-5.73, -0.49, 49.76], [-8.35, 1.53, 49.66], [-4.58, 8.08, 49.59], [-3.0, 4.44, 49.24], [-6.59, -2.26, 49.22], [-4.75, 1.21, 49.12], [-4.65, 5.37, 49.0], [-6.86, 6.63, 48.96], [-8.31, -1.33, 48.94], [-1.37, 3.42, 48.88], [-10.5, 4.38, 48.83], [-6.92, 3.98, 48.39], [-1.24, 0.68, 48.36], [-9.6, 5.95, 48.2], [-3.9, 2.68, 48.22], [-7.79, 2.25, 47.8], [-4.2, 8.94, 47.78], [-9.71, -0.86, 47.64], [-6.24, 1.15, 47.59], [-4.03, -0.12, 47.6], [-2.62, 7.81, 47.52], [-9.56, 3.05, 47.53], [-5.96, 5.63, 47.4], [-6.42, -1.67, 47.09], [-2.62, 4.9, 47.09], [-5.08, 7.17, 46.76], [-8.87, 0.6, 46.77], [-1.71, 6.43, 46.45], [-7.61, 5.76, 46.36], [-5.09, 4.24, 46.3], [-1.76, 2.32, 46.27], [-9.05, -2.25, 46.24], [-5.56, -0.24, 46.21], [-3.48, 3.12, 46.07], [-9.38, 6.52, 46.06], [-1.92, -0.47, 45.63], [-7.61, 2.84, 45.66], [-4.55, 1.52, 45.49], [-10.26, 4.8, 45.46], [-6.72, 4.42, 45.03], [-4.44, -1.23, 44.93], [-6.98, 0.26, 44.95], [-10.32, 2.13, 44.87], [-3.03, 6.7, 44.88], [-1.08, 1.01, 44.73], [-8.68, 1.17, 44.63], [-4.68, 7.62, 44.62], [-3.12, 3.99, 44.27], [-8.84, 7.26, 44.19], [-9.57, -0.58, 44.09], [-5.8, 5.97, 44.02], [-4.22, 2.33, 43.67], [-9.71, 5.49, 43.65], [-5.97, -0.9, 43.56], [-5.87, 3.26, 43.43], [-8.08, 4.52, 43.39], [-1.93, 9.71, 43.38], [-2.59, 1.31, 43.31], [-2.23, 5.55, 43.26], [-8.14, 1.87, 42.82], [-4.35, 8.43, 42.79], [-10.82, 3.84, 42.63], [-5.12, 0.57, 42.65], [-9.01, 0.14, 42.23], [-5.42, 6.83, 42.21], [-1.44, 0.32, 42.07], [-7.46, -0.96, 42.02], [-7.15, 7.63, 42.03], [-3.84, 5.69, 41.95], [-1.29, 4.22, 41.96], [-7.18, 3.51, 41.83], [-9.54, 6.08, 41.52], [-3.84, 2.79, 41.52], [-6.3, 5.06, 41.19], [-0.6, 1.77, 41.2], [-2.93, 4.32, 40.88], [-8.83, 3.64, 40.79], [-6.31, 2.13, 40.73], [-2.98, 0.21, 40.7], [-2.68, 8.79, 40.67], [-8.67, 7.51, 40.64], [-4.7, 1.01, 40.5], [-10.6, 4.41, 40.49], [-5.03, 7.28, 40.06], [-8.83, 0.72, 40.09], [-5.77, -0.59, 39.92], [-1.99, 5.97, 39.89], [-7.94, 2.31, 39.46], [-7.56, 6.52, 39.36], [-8.2, -1.85, 39.38], [-2.05, 3.31, 39.3], [-4.25, 4.58, 39.31], [-4.2, 8.76, 39.16], [-9.9, -0.94, 39.06], [-5.9, 5.5, 39.05], [-4.34, 1.88, 38.7], [-10.06, 5.14, 38.62], [-1.3, 0.59, 38.52], [-7.01, 3.85, 38.45], [-5.44, 0.22, 38.1], [-1.44, 6.67, 38.08], [-9.09, 6.85, 37.99], [-7.09, 1.15, 37.86], [-9.3, 2.41, 37.82], [-3.15, 7.6, 37.81], [-3.81, -0.8, 37.74], [-3.44, 3.44, 37.69], [-9.36, -0.24, 37.26], [-5.57, 6.32, 37.22], [-2.55, 5.02, 37.06], [-6.34, -1.54, 37.08], [-0.73, 1.31, 36.66], [-6.64, 4.72, 36.64], [-4.55, 8.07, 36.5], [-10.57, 6.79, 36.45], [-8.36, 5.52, 36.46], [-5.06, 3.58, 36.38], [-2.51, 2.11, 36.39], [-8.4, 1.4, 36.26], [-10.7, 3.89, 35.96], [-5.06, 0.64, 35.95], [-7.56, 2.98, 35.64], [-1.79, -0.35, 35.61], [-4.16, 2.19, 35.32], [-9.95, 1.32, 35.09], [-7.56, 0.06, 35.18], [-6.1, 7.88, 35.09], [-3.84, 6.68, 35.2], [-9.89, 5.39, 35.12], [-5.9, -1.08, 34.97], [-2.3, 5.57, 34.91], [-6.21, 5.12, 34.49], [-0.42, 1.78, 34.53], [-8.89, 7.12, 34.45], [-3.23, 3.82, 34.4], [-9.05, -0.04, 33.63], [-8.91, 4.41, 33.77], [-1.75, 9.0, 33.78], [-3.21, 1.13, 33.74], [-5.56, 2.41, 33.76], [-5.18, 6.52, 33.65], [-1.57, 0.2, 33.51], [-7.16, 3.42, 33.49], [-5.5, -0.31, 33.13], [-1.72, 6.27, 33.09], [-4.39, 8.29, 33.0], [-8.21, 1.73, 33.0], [-6.56, -2.05, 32.66], [-2.9, 4.59, 32.61], [-10.33, 4.61, 32.03], [-8.04, -1.0, 32.0], [-1.2, 3.58, 32.49], [-4.39, 5.58, 31.92], [-6.82, 6.85, 32.4], [-4.65, 1.34, 32.07], [-1.09, 0.88, 31.56], [-6.76, 4.18, 31.64], [-3.78, 2.95, 31.78], [-9.45, 6.23, 31.82], [-4.05, 8.97, 31.13], [-7.83, 2.39, 31.13], [-5.97, 5.9, 30.85], [-2.36, 8.05, 30.96], [-9.33, 3.59, 30.88], [-6.16, 1.45, 30.96], [-3.67, 0.27, 30.91], [-9.71, -0.64, 31.07], [-9.1, 0.97, 30.45], [-5.26, 7.53, 30.45]], "relaxed_positions_A": [[-5.69, 1.1, 6.71], [-7.6, -0.01, 8.28], [-7.59, 2.19, 9.83], [-5.69, 1.1, 12.85], [-7.59, 0.0, 14.42], [-7.59, 2.19, 15.99], [-5.69, 1.1, 19.04], [-7.59, 0.0, 20.61], [-7.59, 2.19, 22.18], [-5.73, 1.06, 25.17], [-7.58, 0.03, 26.81], [-7.58, 2.28, 28.35], [-7.59, 4.38, 6.71], [-9.49, 3.28, 8.28], [-9.49, 5.48, 9.83], [-7.59, 4.38, 12.85], [-9.49, 3.29, 14.42], [-9.49, 5.48, 15.99], [-7.59, 4.38, 19.04], [-9.49, 3.29, 20.61], [-9.49, 5.48, 22.18], [-7.62, 4.41, 25.21], [-9.53, 3.32, 26.77], [-9.53, 5.51, 28.34], [-1.9, 1.1, 6.71], [-3.8, -0.01, 8.28], [-3.8, 2.19, 9.83], [-1.9, 1.1, 12.85], [-3.8, 0.0, 14.42], [-3.8, 2.19, 15.99], [-1.9, 1.1, 19.04], [-3.8, 0.0, 20.61], [-3.8, 2.19, 22.18], [-1.92, 1.13, 25.21], [-3.84, 0.03, 26.77], [-3.84, 2.21, 28.34], [-3.79, 4.38, 6.71], [-5.7, 3.28, 8.28], [-5.7, 5.48, 9.83], [-3.8, 4.38, 12.85], [-5.69, 3.29, 14.42], [-5.69, 5.48, 15.99], [-3.8, 4.38, 19.04], [-5.69, 3.29, 20.61], [-5.69, 5.48, 22.18], [-3.8, 4.43, 25.19], [-5.69, 3.25, 26.67], [-5.74, 5.39, 28.35], [-5.69, 7.67, 6.71], [-7.6, 6.57, 8.28], [-5.7, -1.09, 9.83], [-5.69, 7.67, 12.85], [-7.59, 6.57, 14.42], [-5.69, -1.1, 15.99], [-5.69, 7.67, 19.04], [-7.59, 6.57, 20.61], [-5.69, -1.1, 22.18], [-5.7, 7.67, 25.26], [-7.68, 6.62, 26.76], [-5.71, -1.08, 28.41], [-7.59, -2.19, 6.71], [-1.9, 9.85, 8.28], [-9.49, -1.09, 9.83], [-7.59, -2.19, 12.85], [0.0, 0.0, 14.42], [-9.49, -1.1, 15.99], [-7.59, -2.19, 19.04], [0.0, 0.0, 20.61], [-9.49, -1.1, 22.18], [-7.6, -2.14, 25.19], [-11.38, 6.54, 26.67], [-9.53, -1.18, 28.36], [-9.49, 1.1, 6.71], [-1.9, 3.28, 8.28], [-1.9, 5.48, 9.83], [-9.49, 1.1, 12.85], [-1.9, 3.29, 14.42], [-1.9, 5.48, 15.99], [-9.49, 1.1, 19.04], [-1.9, 3.29, 20.61], [-1.9, 5.48, 22.18], [-9.5, 1.09, 25.27], [-1.98, 3.33, 26.78], [-1.92, 5.5, 28.42], [-1.9, 7.67, 6.71], [-3.8, 6.57, 8.28], [-3.8, 8.77, 9.83], [-1.9, 7.67, 12.85], [-3.8, 6.57, 14.42], [-3.8, 8.77, 15.99], [-1.9, 7.67, 19.04], [-3.8, 6.57, 20.61], [-3.8, 8.77, 22.18], [-1.93, 7.64, 25.18], [-3.78, 6.61, 26.81], [-3.78, 8.86, 28.34], [-3.66, 2.6, 58.15], [-9.38, 5.9, 58.15], [-8.65, 7.31, 57.21], [-3.27, -0.1, 57.52], [-2.75, 8.38, 57.52], [-8.98, 3.2, 57.56], [-6.54, 1.79, 57.51], [-2.95, 4.01, 57.21], [-10.52, 4.31, 57.19], [-4.8, 1.01, 57.18], [-9.03, 0.48, 56.59], [-5.22, 7.03, 56.6], [-2.03, 5.8, 56.92], [-5.82, -0.78, 56.91], [-4.25, 8.6, 56.34], [-2.11, 2.9, 55.89], [-4.61, 4.39, 56.38], [-7.8, 6.22, 55.89], [-8.4, -2.16, 56.36], [-8.05, 2.05, 56.38], [-6.07, 5.36, 55.68], [-9.87, -1.2, 55.66], [-10.25, 4.93, 55.34], [-4.55, 1.64, 55.33], [-7.17, 3.61, 55.26], [-1.46, 0.32, 55.24], [-1.75, 6.46, 54.87], [-5.43, -0.16, 54.85], [-3.69, 3.4, 54.67], [-3.39, 7.45, 54.66], [-3.77, -1.06, 54.64], [-7.19, 0.88, 54.66], [-9.48, 2.23, 54.6], [-9.38, 6.7, 54.7], [-5.71, 6.1, 53.91], [-9.52, -0.48, 53.87], [-6.56, -1.71, 53.81], [-2.67, 4.81, 53.83], [-6.64, 4.33, 53.41], [-1.09, 1.12, 53.38], [-8.48, 1.22, 53.27], [-5.06, 3.28, 53.14], [-2.8, 2.04, 53.28], [-10.81, 6.6, 53.13], [-8.46, 5.33, 53.29], [-4.74, 7.72, 53.05], [-5.21, 0.44, 52.78], [-1.37, 6.98, 52.76], [-1.96, -0.6, 52.39], [-7.65, 2.69, 52.4], [-9.98, 5.24, 52.08], [-6.39, 7.85, 51.99], [-3.86, 6.34, 51.93], [-10.02, 1.13, 51.91], [-7.83, -0.15, 51.87], [-4.33, 1.86, 51.85], [-2.26, 5.22, 51.71], [-6.26, -1.24, 51.69], [-0.69, 1.63, 51.26], [-6.38, 4.93, 51.29], [-3.33, 3.62, 51.13], [-9.03, 6.89, 51.09], [-5.5, 6.52, 50.66], [-3.22, 0.86, 50.56], [-5.75, 2.36, 50.59], [-9.1, 4.23, 50.51], [-1.81, 8.79, 50.51], [-9.35, -0.18, 50.36], [-7.46, 3.27, 50.26], [-1.56, -0.15, 50.25], [-1.9, 6.09, 49.9], [-5.72, -0.51, 49.82], [-8.35, 1.51, 49.72], [-4.57, 8.06, 49.65], [-2.99, 4.43, 49.3], [-6.59, -2.27, 49.29], [-4.74, 1.2, 49.19], [-4.65, 5.36, 49.06], [-6.86, 6.62, 49.02], [-8.3, -1.34, 49.01], [-1.36, 3.4, 48.95], [-10.49, 4.36, 48.89], [-6.92, 3.97, 48.46], [-1.23, 0.66, 48.42], [-9.59, 5.94, 48.26], [-3.9, 2.67, 48.29], [-7.78, 2.23, 47.86], [-4.2, 8.93, 47.84], [-9.7, -0.87, 47.7], [-6.23, 1.14, 47.66], [-4.02, -0.13, 47.67], [-2.62, 7.79, 47.59], [-9.56, 3.03, 47.59], [-5.96, 5.61, 47.47], [-6.42, -1.69, 47.16], [-2.62, 4.88, 47.15], [-5.07, 7.15, 46.82], [-8.87, 0.58, 46.83], [-1.71, 6.41, 46.51], [-7.61, 5.74, 46.42], [-5.08, 4.23, 46.36], [-1.75, 2.31, 46.34], [-9.04, -2.26, 46.3], [-5.55, -0.25, 46.28], [-3.48, 3.11, 46.14], [-9.38, 6.51, 46.12], [-1.91, -0.48, 45.69], [-7.6, 2.82, 45.72], [-4.55, 1.51, 45.56], [-10.25, 4.78, 45.52], [-6.72, 4.4, 45.09], [-4.44, -1.25, 44.99], [-6.97, 0.25, 45.02], [-10.31, 2.12, 44.94], [-3.03, 6.68, 44.94], [-1.08, 1.0, 44.79], [-8.68, 1.16, 44.69], [-4.68, 7.6, 44.68], [-3.12, 3.98, 44.33], [-8.84, 7.24, 44.25], [-9.57, -0.6, 44.15], [-5.79, 5.95, 44.08], [-4.21, 2.32, 43.73], [-9.7, 5.48, 43.72], [-5.96, -0.92, 43.62], [-5.86, 3.25, 43.49], [-8.08, 4.51, 43.46], [-1.93, 9.7, 43.44], [-2.58, 1.29, 43.38], [-2.22, 5.54, 43.32], [-8.14, 1.85, 42.89], [-4.35, 8.41, 42.85], [-10.81, 3.83, 42.69], [-5.12, 0.56, 42.72], [-9.0, 0.12, 42.29], [-5.42, 6.82, 42.27], [-1.43, 0.3, 42.13], [-7.45, -0.97, 42.09], [-7.14, 7.62, 42.1], [-3.84, 5.68, 42.02], [-1.28, 4.21, 42.03], [-7.17, 3.5, 41.9], [-9.53, 6.06, 41.59], [-3.84, 2.77, 41.58], [-6.29, 5.04, 41.25], [-0.6, 1.76, 41.26], [-2.93, 4.3, 40.95], [-8.83, 3.63, 40.85], [-6.3, 2.12, 40.79], [-2.97, 0.2, 40.77], [-2.67, 8.77, 40.73], [-8.67, 7.5, 40.71], [-4.7, 0.99, 40.57], [-10.6, 4.4, 40.55], [-5.03, 7.27, 40.12], [-8.82, 0.71, 40.15], [-5.77, -0.6, 39.99], [-1.98, 5.96, 39.95], [-7.94, 2.29, 39.52], [-7.55, 6.5, 39.42], [-8.19, -1.86, 39.45], [-2.04, 3.3, 39.37], [-4.25, 4.57, 39.37], [-4.2, 8.75, 39.22], [-9.9, -0.95, 39.12], [-5.9, 5.49, 39.11], [-4.34, 1.87, 38.76], [-10.06, 5.13, 38.68], [-1.3, 0.58, 38.58], [-7.01, 3.84, 38.51], [-5.43, 0.2, 38.16], [-1.43, 6.65, 38.15], [-9.08, 6.84, 38.05], [-7.08, 1.14, 37.92], [-9.3, 2.4, 37.89], [-3.15, 7.58, 37.87], [-3.8, -0.82, 37.81], [-3.44, 3.43, 37.75], [-9.35, -0.26, 37.32], [-5.57, 6.3, 37.28], [-2.54, 5.0, 37.12], [-6.34, -1.56, 37.15], [-0.73, 1.3, 36.72], [-6.64, 4.7, 36.7], [-4.55, 8.05, 36.56], [-10.57, 6.78, 36.52], [-8.36, 5.51, 36.53], [-5.05, 3.57, 36.45], [-2.5, 2.1, 36.46], [-8.39, 1.39, 36.33], [-10.68, 3.91, 36.03], [-5.06, 0.67, 36.02], [-7.55, 2.95, 35.72], [-1.77, -0.39, 35.69], [-4.14, 2.2, 35.34], [-9.93, 1.33, 35.14], [-7.59, 0.04, 35.24], [-6.08, 7.88, 35.13], [-3.86, 6.65, 35.24], [-9.88, 5.4, 35.17], [-5.89, -1.06, 35.05], [-2.26, 5.58, 34.99], [-6.22, 5.12, 34.54], [-0.45, 1.8, 34.58], [-8.84, 7.12, 34.51], [-3.18, 3.82, 34.46], [-9.09, -0.04, 33.67], [-8.91, 4.4, 33.83], [-1.72, 9.02, 33.82], [-3.23, 1.1, 33.81], [-5.51, 2.42, 33.8], [-5.22, 6.51, 33.69], [-1.57, 0.15, 33.59], [-7.17, 3.4, 33.58], [-5.51, -0.28, 33.2], [-1.71, 6.32, 33.16], [-4.36, 8.27, 33.05], [-8.17, 1.7, 33.07], [-6.58, -1.97, 32.72], [-2.82, 4.64, 32.67], [-10.27, 4.64, 32.08], [-8.18, -1.09, 32.07], [-1.16, 3.6, 32.42], [-4.42, 5.48, 32.03], [-6.82, 6.9, 32.42], [-4.58, 1.38, 32.15], [-1.07, 0.94, 31.82], [-6.76, 4.22, 31.81], [-3.69, 2.94, 31.85], [-9.37, 6.21, 31.87], [-4.04, 8.93, 31.14], [-7.82, 2.34, 31.16], [-6.0, 5.84, 30.92], [-2.28, 8.15, 31.0], [-9.32, 3.55, 30.94], [-6.09, 1.54, 31.04], [-3.64, 0.26, 30.99], [-9.76, -0.76, 30.94], [-8.96, 0.86, 30.58], [-5.14, 7.43, 30.56]], "largest_force_eV_per_A": 0.04}, "notes_on_the_results": {"warnings": ["Alone, the slab of NbO₂ has states deep in its gap, as a face that isn't fully reconstructed does. Its bare levels, the dipole and the work may therefore be far from a real surface's, and so may the line-up where the crystals hardly bond.", "The joined cell has next to no gap in r²SCAN, so the offsets depend on how the states there are filled."]}, "run_times": ["structure search with the learned potential PET-MAD and D3 (336 atoms): 1,052 s on 16 vCPUs (AMD EPYC).", "r²SCAN+rVV10 potentials and edges of a bulk crystal in our DFT code, 2 runs (3 to 48 atoms): 6 to 22 s each on 16 vCPUs (AMD EPYC).", "HSE06 band edges of a bulk crystal in our DFT code (3 atoms): 7 s on 16 vCPUs (AMD EPYC).", "HSE06 band edges of a bulk crystal in our DFT code (48 atoms): 22 s on 60 vCPUs (AMD EPYC).", "r²SCAN+rVV10 relaxation of a slab in our DFT code, 6 runs (96 to 336 atoms): 72 to 4,150 s each on 16 vCPUs (AMD EPYC).", "r²SCAN+rVV10 single point of a slab in our DFT code, 3 runs (96 to 336 atoms): 76 to 610 s each on 16 vCPUs (AMD EPYC)."]}